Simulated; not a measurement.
{"material": "P4/nmm LaOBr(001) on P-62m CaAgP(10-10)", "family": "junctions of semiconductors and insulators", "design": {"substrate": "CaAgP", "film": "LaOBr", "fit": 1}, "method": "One abrupt interface between two stoichiometric slabs in vacuum, at 0 K, with the film strained to the substrate. Indices are on the axes of each space group's standard setting. Each crystal was relaxed beforehand in r²SCAN+rVV10 in VASP. The learned potential PET-MAD ranked its faces and endings, and with D3 chose the arrangement, and but for magnetic metals and some other magnets set the film's thinning and inner displacements and each slab's far face, which DFT holds as they are. r²SCAN+rVV10 in our DFT code (PAW, 480 eV, dipole correction) relaxed up to 6 Å on each side of the interface, and the same atoms of each slab alone, for up to three pairs of endings. The values are those of the pair whose joined cell has the lowest energy in that DFT, once their unlike far faces are allowed for. The joined cells have the same atoms, and what one far face costs more than another is taken from single points of the same method, on slabs as wide as one repeat of the ending, which have those far faces, as the potential relaxed them, under the same top. Band edges are those of the unstrained bulk crystals in HSE06, plus any spin–orbit shift, lined up by the atoms' potentials in each slab's middle, and followed to the interface along any field there. The spin–orbit shifts of CaAgP are HSE06's own, on that build. They're how far the whole zone's edges move, against the mean potential, when the coupling is turned on. The spin–orbit shifts of LaOBr are from r²SCAN in VASP.", "check_against_measurements": {"summary": "The valence offsets were compared with published measurements on 103 pairs, whatever face was measured, and the conduction offsets on 40, many of them derived from measured gaps. They were 0.91 and 0.93 eV off (root mean square). Half of the valence offsets were within 0.38 eV, but 19 missed by over 1 eV, and the worst by 3.9 eV. Sorted afterwards, those with a face that is said to be made neutral by a partly filled plane, or with a warning of a field, did no better than predicting no change, and those with a gap of over 6 eV were about 1.2 eV off. The work and the dipole are unchecked. About a fifth of the library was added after this comparison: most of its magnets, ordered alloys and semimetals, every crystal of over 24 atoms, and those with Pr, Nd or a noble gas.", "properties": {"valence offset": {"bar": "missed, with a mean error in a change of 0.92 eV, against a bar of 0.35 and 1.76 for predicting no change", "least_change_taken_as_resolved": "0.95 eV"}, "conduction offset": {"bar": "missed, with a mean error in a change of 0.70 eV, against a bar of 0.35 and 1.42 for predicting no change", "least_change_taken_as_resolved": "0.95 eV"}}}, "warnings": ["Nothing tests how far the two crystals would react in time, or whether this interface could be grown. Other faces, endings or oxygen contents can give very different values."], "caution": "Some of these results are doubtful; see the notes after them.", "substrate": {"formula": "CaAgP", "space_group": "P-62m", "lattice_lengths_A": [7.004, 7.004, 4.173], "face": "(10-10)", "cells_in_the_ending": 1, "outer_planes_before_relaxing": "CaAgP, Ag at 1.5 Å, P at 2.0 Å, Ca at 2.5 Å", "on_the_relaxed_bare_face": "each element's outermost atom lies at a depth of 0.0 Å for Ca, 0.0 Å for P and 0.2 Å for Ag", "hse06_gap_eV": 0.14, "r2scan_rvv10_gap_without_spin_orbit_coupling_eV": 0.08, "spin_orbit_coupling_included": true, "bare_ionisation_energy_eV": 3.31, "bare_electron_affinity_eV": 3.17}, "film": {"formula": "LaOBr", "space_group": "P4/nmm", "lattice_lengths_A": [4.143, 4.143, 7.401], "face": "(001)", "cells_in_the_ending": 1, "outer_planes_before_relaxing": "Br, La at 1.5 Å, O₂ at 2.7 Å", "on_the_relaxed_bare_face": "each element's outermost atom lies at a depth of 0.0 Å for Br, 1.6 Å for La and 2.7 Å for O", "note": "The lattice lengths are the unstrained crystal's, and the bare levels the strained film's.", "hse06_gap_eV": 5.02, "r2scan_rvv10_gap_without_spin_orbit_coupling_eV": 4.18, "spin_orbit_coupling_included": true, "bare_ionisation_energy_eV": 7.72, "bare_electron_affinity_eV": 2.7}, "fit": "5 cells of LaOBr(001) on 3 of CaAgP(10-10), with [100] along [0001], in 87.7 Å² and 198 atoms; the film is strained by +1.4% and +0.7% in the plane and −1.4% along its normal", "values": {"valence_offset_eV": -4.25, "conduction_offset_eV": 0.64, "work_of_separation_J_per_m2": 0.52, "shortest_distance_across_A": 2.82, "interface_dipole_eV": 0.16, "alignment": "straddling (type I), with the lower conduction edge in CaAgP and the higher valence edge in CaAgP"}, "standard_errors": {}, "definitions": {"valence_offset_eV": "The film's valence edge less the substrate's.", "conduction_offset_eV": "The film's conduction edge less the substrate's.", "work_of_separation_J_per_m2": "The energy to part the interface into two relaxed slabs, with the film still strained.", "shortest_distance_across_A": "The shortest distance between an atom of the substrate and one of the film.", "interface_dipole_eV": "How far joining raises the film's levels against the substrate's, from where a common vacuum level puts them."}, "search": ["the learned potential PET-MAD, with D3's dispersion, relaxed 30 placings of 3 pairs of endings, and has a work of separation of 0.69 J/m² for this one", "CaAgP ends, before relaxing and in one cell of its face, in CaAgP, Ag at 1.5 Å, P at 2.0 Å, Ca at 2.5 Å", "LaOBr ends, before relaxing and in one cell of its face, in Br, La at 1.5 Å, O₂ at 2.7 Å"], "other_endings": ["in the same DFT with CaAgP ending in Ag, P at 0.5 Å, Ca at 1.0 Å, Ca at 2.0 Å, which ranks 0.13 J/m² behind: valence offset −4.22 eV, conduction offset +0.67 eV, dipole −0.10 eV and work of separation 0.53 J/m², with a bare ionisation energy of 3.66 eV for CaAgP and Br–Ca nearest across (its joined cell's furthest atom, of Ag, moved 0.38 Å)", "in the same DFT with CaAgP ending in Ca, P at 0.5 Å, Ag at 1.0 Å, CaAgP at 2.5 Å, which ranks 0.15 J/m² behind: valence offset −4.90 eV, conduction offset −0.02 eV, dipole +0.30 eV and work of separation 0.40 J/m², with a bare ionisation energy of 2.54 eV for CaAgP and Br–Ca nearest across (its joined cell's furthest atom, of Br, moved 0.33 Å; less sure, for charge in r²SCAN's own bands)"], "bonding": "shortest distance across 2.82 Å (Br–Ag, the film's atom first); contacts within 1.17 times their covalent radii and 0.7 Å of both atoms' shortest: Br–Ag 2.3 per nm² at 2.82–3.05 Å, Br–Ca 6.8 per nm² at 3.11–3.18 Å, La–P 1.1 per nm² at 3.51 Å", "structure": {"cell_A": [[4.173, 0.0, 0.0], [0.0, 21.012, 0.0], [0.0, 0.0, 60.48]], "symbols": "Ag P Ca Ca P Ag Ca Ag P Ag P Ca Ca P Ag Ca Ag P Ag P Ca Ca P Ag Ca Ag P Ag P Ca Ca P Ag Ca Ag P Ag P Ca Ca P Ag Ca Ag P Ag P Ca Ca P Ag Ca Ag P Ag P Ca Ca P Ag Ca Ag P Ag P Ca Ca P Ag Ca Ag P Ag P Ca Ca P Ag Ca Ag P Ag P Ca Ca P Ag Ca Ag P Ag P Ca Ca P Ag Ca Ag P Ag P Ca Ca P Ag Ca Ag P Br La O O La Br Br La O O La Br Br La O O La Br Br La O O La Br Br La O O La Br Br La O O La Br Br La O O La Br Br La O O La Br Br La O O La Br Br La O O La Br Br La O O La Br Br La O O La Br Br La O O La Br Br La O O La Br Br La O O La Br", "substrate_atoms": 108, "positions_from_the_learned_potential_A": [[2.09, 1.21, 7.82], [2.09, 3.64, 8.09], [0.0, 5.49, 8.35], [4.17, 2.21, 9.63], [2.09, 6.98, 10.03], [2.08, 4.42, 10.58], [4.17, 6.4, 12.05], [2.09, 1.75, 12.08], [0.0, 3.53, 12.15], [2.09, 4.38, 13.59], [2.09, 0.0, 14.09], [0.0, 2.06, 14.57], [0.0, 5.56, 15.63], [2.09, 3.5, 16.11], [2.09, 0.88, 16.61], [0.0, 2.89, 18.14], [2.09, 5.25, 18.14], [0.0, 7.0, 18.14], [2.09, 0.88, 19.66], [2.09, 3.5, 20.16], [0.0, 5.56, 20.64], [0.0, 2.06, 21.7], [2.09, 7.0, 22.18], [2.09, 4.38, 22.68], [0.0, 6.39, 24.2], [2.09, 1.74, 24.2], [0.0, 3.5, 24.2], [2.08, 4.38, 25.72], [2.09, 0.01, 26.18], [4.17, 2.04, 26.71], [4.17, 5.55, 27.76], [2.08, 3.41, 28.39], [2.09, 0.83, 28.72], [4.17, 2.6, 30.32], [2.08, 5.38, 30.03], [0.0, 20.76, 30.26], [2.09, 8.21, 7.82], [2.09, 10.65, 8.09], [0.0, 12.49, 8.35], [4.17, 9.22, 9.63], [2.09, 13.98, 10.03], [2.08, 11.42, 10.58], [4.17, 13.41, 12.05], [2.09, 8.76, 12.08], [0.0, 10.53, 12.15], [2.09, 11.39, 13.59], [2.09, 7.0, 14.09], [0.0, 9.06, 14.57], [0.0, 12.56, 15.63], [2.09, 10.51, 16.11], [2.09, 7.88, 16.61], [0.0, 9.89, 18.14], [2.09, 12.25, 18.14], [0.0, 14.01, 18.14], [2.09, 7.88, 19.66], [2.09, 10.51, 20.16], [0.0, 12.56, 20.64], [0.0, 9.06, 21.7], [2.09, 14.01, 22.18], [2.09, 11.39, 22.68], [0.0, 13.4, 24.2], [2.09, 8.75, 24.2], [0.0, 10.51, 24.2], [2.08, 11.37, 25.72], [2.09, 6.99, 26.2], [0.0, 9.03, 26.76], [4.17, 12.6, 27.7], [2.09, 10.53, 28.34], [2.08, 7.89, 28.79], [4.17, 9.84, 30.26], [2.09, 12.55, 30.0], [4.17, 7.05, 30.16], [2.09, 15.22, 7.82], [2.09, 17.65, 8.09], [0.0, 19.5, 8.35], [4.17, 16.22, 9.63], [2.09, 20.99, 10.03], [2.08, 18.43, 10.58], [4.17, 20.41, 12.05], [2.09, 15.76, 12.08], [0.0, 17.54, 12.15], [2.09, 18.39, 13.59], [2.09, 14.01, 14.09], [0.0, 16.07, 14.57], [0.0, 19.57, 15.63], [2.09, 17.51, 16.11], [2.09, 14.89, 16.61], [0.0, 16.9, 18.14], [2.09, 19.25, 18.14], [0.0, 21.01, 18.14], [2.09, 14.89, 19.66], [2.09, 17.51, 20.16], [0.0, 19.57, 20.64], [0.0, 16.07, 21.7], [2.09, 21.01, 22.18], [2.09, 18.39, 22.68], [0.0, 20.4, 24.2], [2.09, 15.75, 24.2], [0.0, 17.51, 24.2], [2.08, 18.38, 25.68], [2.09, 13.99, 26.14], [0.0, 16.01, 26.7], [4.17, 19.55, 27.65], [2.09, 17.52, 28.18], [2.09, 15.0, 28.71], [4.17, 17.0, 30.13], [2.09, 19.39, 29.96], [0.0, 14.21, 30.02], [0.0, 15.79, 52.66], [2.1, 13.69, 51.08], [2.1, 15.79, 49.91], [0.01, 13.69, 49.91], [0.01, 15.79, 48.73], [2.09, 13.69, 47.25], [0.01, 15.79, 45.26], [2.09, 13.69, 43.78], [2.09, 15.79, 42.61], [0.01, 13.69, 42.61], [0.01, 15.79, 41.43], [2.09, 13.69, 39.95], [0.01, 15.79, 37.96], [2.09, 13.7, 36.64], [2.09, 15.79, 35.32], [0.01, 13.69, 35.45], [0.0, 15.66, 34.18], [2.09, 13.52, 32.81], [0.0, 11.59, 52.66], [2.1, 9.49, 51.08], [2.1, 11.59, 49.91], [0.01, 9.49, 49.91], [0.01, 11.59, 48.73], [2.09, 9.49, 47.25], [0.01, 11.59, 45.26], [2.09, 9.49, 43.78], [2.09, 11.59, 42.61], [0.01, 9.49, 42.61], [0.01, 11.59, 41.43], [2.09, 9.49, 39.95], [0.01, 11.59, 37.96], [2.09, 9.45, 36.55], [2.09, 11.56, 35.45], [0.01, 9.45, 35.3], [0.0, 11.61, 34.32], [2.09, 9.71, 32.49], [0.0, 7.39, 52.66], [2.1, 5.28, 51.08], [2.1, 7.39, 49.91], [0.01, 5.28, 49.91], [0.01, 7.39, 48.73], [2.09, 5.28, 47.25], [0.01, 7.39, 45.26], [2.09, 5.28, 43.78], [2.09, 7.39, 42.61], [0.01, 5.28, 42.61], [0.01, 7.39, 41.43], [2.09, 5.28, 39.95], [0.01, 7.39, 37.96], [2.09, 5.35, 36.61], [2.09, 7.41, 35.28], [0.01, 5.35, 35.41], [0.0, 7.37, 34.13], [2.09, 5.19, 32.78], [0.0, 3.19, 52.66], [2.1, 1.08, 51.08], [2.1, 3.19, 49.91], [0.01, 1.08, 49.91], [0.01, 3.19, 48.73], [2.09, 1.08, 47.25], [0.01, 3.18, 45.26], [2.09, 1.08, 43.78], [2.09, 3.18, 42.61], [0.01, 1.08, 42.61], [0.01, 3.18, 41.43], [2.09, 1.08, 39.95], [0.01, 3.18, 37.96], [2.09, 1.03, 36.53], [2.09, 3.18, 35.48], [0.01, 1.03, 35.27], [0.0, 3.25, 34.37], [2.09, 1.67, 32.46], [0.0, 20.0, 52.66], [2.1, 17.89, 51.08], [2.1, 19.99, 49.91], [0.01, 17.89, 49.91], [0.01, 20.0, 48.73], [2.09, 17.89, 47.25], [0.01, 19.99, 45.26], [2.09, 17.89, 43.78], [2.09, 19.99, 42.61], [0.01, 17.89, 42.61], [0.01, 19.99, 41.43], [2.09, 17.89, 39.95], [0.01, 19.99, 37.96], [2.09, 17.92, 36.39], [2.09, 20.01, 35.1], [0.01, 17.92, 35.15], [0.01, 20.06, 34.0], [2.09, 17.54, 32.38]], "relaxed_positions_A": [[2.09, 1.21, 7.82], [2.09, 3.64, 8.09], [0.0, 5.49, 8.35], [4.17, 2.21, 9.63], [2.09, 6.98, 10.03], [2.08, 4.42, 10.58], [4.17, 6.4, 12.05], [2.09, 1.75, 12.08], [0.0, 3.53, 12.15], [2.09, 4.38, 13.59], [2.09, 0.0, 14.09], [0.0, 2.06, 14.57], [0.0, 5.56, 15.63], [2.09, 3.5, 16.11], [2.09, 0.88, 16.61], [0.0, 2.89, 18.14], [2.09, 5.25, 18.14], [0.0, 7.0, 18.14], [2.09, 0.88, 19.66], [2.09, 3.5, 20.16], [0.0, 5.56, 20.64], [0.0, 2.06, 21.7], [2.09, 7.0, 22.18], [2.09, 4.38, 22.68], [0.0, 6.39, 24.2], [2.09, 1.74, 24.2], [0.0, 3.5, 24.2], [2.09, 4.39, 25.72], [2.09, 0.01, 26.2], [4.17, 2.05, 26.7], [4.17, 5.56, 27.81], [2.09, 3.39, 28.4], [2.09, 0.82, 28.73], [4.17, 2.59, 30.29], [2.09, 5.38, 30.03], [0.0, 20.74, 30.41], [2.09, 8.21, 7.82], [2.09, 10.65, 8.09], [0.0, 12.49, 8.35], [4.17, 9.22, 9.63], [2.09, 13.98, 10.03], [2.08, 11.42, 10.58], [4.17, 13.41, 12.05], [2.09, 8.76, 12.08], [0.0, 10.53, 12.15], [2.09, 11.39, 13.59], [2.09, 7.0, 14.09], [0.0, 9.06, 14.57], [0.0, 12.56, 15.63], [2.09, 10.51, 16.11], [2.09, 7.88, 16.61], [0.0, 9.89, 18.14], [2.09, 12.25, 18.14], [0.0, 14.01, 18.14], [2.09, 7.88, 19.66], [2.09, 10.51, 20.16], [0.0, 12.56, 20.64], [0.0, 9.06, 21.7], [2.09, 14.01, 22.18], [2.09, 11.39, 22.68], [0.0, 13.4, 24.2], [2.09, 8.75, 24.2], [0.0, 10.51, 24.2], [2.09, 11.37, 25.72], [2.09, 6.98, 26.23], [0.0, 9.04, 26.74], [4.17, 12.6, 27.73], [2.09, 10.5, 28.32], [2.09, 7.89, 28.79], [4.17, 9.84, 30.23], [2.09, 12.52, 29.99], [4.17, 7.05, 30.27], [2.09, 15.22, 7.82], [2.09, 17.65, 8.09], [0.0, 19.5, 8.35], [4.17, 16.22, 9.63], [2.09, 20.99, 10.03], [2.08, 18.43, 10.58], [4.17, 20.41, 12.05], [2.09, 15.76, 12.08], [0.0, 17.54, 12.15], [2.09, 18.39, 13.59], [2.09, 14.01, 14.09], [0.0, 16.07, 14.57], [0.0, 19.57, 15.63], [2.09, 17.51, 16.11], [2.09, 14.89, 16.61], [0.0, 16.9, 18.14], [2.09, 19.25, 18.14], [0.0, 21.01, 18.14], [2.09, 14.89, 19.66], [2.09, 17.51, 20.16], [0.0, 19.57, 20.64], [0.0, 16.07, 21.7], [2.09, 21.01, 22.18], [2.09, 18.39, 22.68], [0.0, 20.4, 24.2], [2.09, 15.75, 24.2], [0.0, 17.51, 24.2], [2.09, 18.38, 25.69], [2.09, 13.99, 26.17], [0.0, 16.02, 26.69], [4.17, 19.55, 27.72], [2.09, 17.5, 28.21], [2.09, 14.97, 28.7], [4.17, 16.95, 30.14], [2.09, 19.4, 30.0], [0.0, 14.17, 30.11], [0.0, 15.86, 52.68], [2.09, 13.75, 51.1], [2.1, 15.86, 49.93], [0.01, 13.75, 49.93], [0.0, 15.86, 48.75], [2.09, 13.75, 47.27], [0.0, 15.85, 45.28], [2.09, 13.75, 43.8], [2.09, 15.85, 42.63], [0.0, 13.75, 42.62], [0.0, 15.85, 41.45], [2.09, 13.75, 39.97], [0.0, 15.85, 37.98], [2.09, 13.76, 36.61], [2.09, 15.86, 35.35], [0.0, 13.75, 35.47], [0.0, 15.72, 34.17], [2.09, 13.63, 32.91], [0.0, 11.65, 52.68], [2.09, 9.55, 51.1], [2.1, 11.65, 49.93], [0.01, 9.55, 49.93], [0.0, 11.65, 48.75], [2.09, 9.55, 47.27], [0.0, 11.65, 45.28], [2.09, 9.55, 43.8], [2.09, 11.65, 42.63], [0.0, 9.55, 42.62], [0.0, 11.65, 41.45], [2.09, 9.55, 39.97], [0.0, 11.65, 37.98], [2.09, 9.51, 36.5], [2.09, 11.62, 35.45], [0.0, 9.52, 35.29], [0.0, 11.69, 34.29], [2.09, 9.76, 32.53], [0.0, 7.45, 52.68], [2.09, 5.35, 51.1], [2.1, 7.45, 49.93], [0.01, 5.35, 49.93], [0.0, 7.45, 48.75], [2.09, 5.35, 47.27], [0.0, 7.45, 45.28], [2.09, 5.35, 43.8], [2.09, 7.45, 42.63], [0.0, 5.35, 42.62], [0.0, 7.45, 41.45], [2.09, 5.35, 39.97], [0.0, 7.45, 37.98], [2.09, 5.41, 36.57], [2.09, 7.47, 35.27], [0.0, 5.42, 35.42], [0.0, 7.43, 34.07], [2.09, 5.25, 32.85], [0.0, 3.25, 52.68], [2.09, 1.14, 51.1], [2.1, 3.25, 49.93], [0.01, 1.15, 49.93], [0.0, 3.25, 48.75], [2.09, 1.14, 47.27], [0.0, 3.25, 45.28], [2.09, 1.14, 43.8], [2.09, 3.25, 42.63], [0.0, 1.14, 42.62], [0.0, 3.25, 41.45], [2.09, 1.14, 39.97], [0.0, 3.25, 37.98], [2.09, 1.08, 36.46], [2.09, 3.24, 35.5], [0.0, 1.09, 35.26], [0.0, 3.32, 34.35], [2.09, 1.73, 32.52], [0.0, 20.06, 52.68], [2.09, 17.95, 51.1], [2.1, 20.06, 49.93], [0.01, 17.95, 49.93], [0.0, 20.06, 48.75], [2.09, 17.95, 47.27], [0.0, 20.06, 45.28], [2.09, 17.95, 43.8], [2.09, 20.06, 42.63], [0.0, 17.95, 42.62], [0.0, 20.06, 41.45], [2.09, 17.95, 39.97], [0.0, 20.06, 37.98], [2.09, 18.0, 36.32], [2.09, 20.08, 35.03], [0.0, 17.99, 35.13], [0.0, 20.13, 33.87], [2.09, 17.55, 32.43]], "largest_force_eV_per_A": 0.028}, "notes_on_the_results": {"warnings": ["The comparison with measurements ranked the pairs of endings by their works of separation less the learned potential's costs of cutting their faces, and wasn't repeated with this ranking.", "The comparison with measurements had no search of the whole zone, and took every spin–orbit shift from r²SCAN, so it doesn't test how the edges of CaAgP are found here."]}, "run_times": ["structure search with the learned potential PET-MAD and D3 (198 atoms): 314 s on 16 vCPUs (AMD EPYC).", "r²SCAN+rVV10 potentials and edges of a bulk crystal in our DFT code, 2 runs (6 to 9 atoms): 7 to 14 s each on 16 vCPUs (AMD EPYC, Intel Xeon).", "HSE06 band edges of a bulk crystal in our DFT code, 2 runs (6 to 9 atoms): 6 to 9 s each on 16 vCPUs (AMD EPYC).", "r²SCAN+rVV10 relaxation of a slab in our DFT code, 7 runs (90 to 198 atoms): 34 to 1,797 s each on 16 vCPUs (AMD EPYC, Intel Xeon).", "r²SCAN+rVV10 single point of a slab in our DFT code, 3 runs (198 atoms): 245 to 353 s each on 60 vCPUs (Intel Xeon).", "r²SCAN+rVV10 single point of a slab in our DFT code, 4 runs (90 to 108 atoms): 33 to 182 s each on 16 vCPUs (AMD EPYC, Intel Xeon).", "r²SCAN+rVV10 single points of two or three slabs that differ in their far faces, for the ranking, in our DFT code, 2 runs (36 to 45 atoms): 329 to 504 s each on 16 vCPUs (Intel Xeon).", "HSE06 band edges of CaAgP, at listed points and over the zone, in our DFT code (9 atoms): 17 s on 16 vCPUs (Intel Xeon).", "HSE06 band edges of CaAgP over the zone, without and with spin–orbit coupling, each started from r²SCAN, in our DFT code (9 atoms): 111 s on 16 vCPUs (Intel Xeon).", "HSE06 band edges of LaOBr, at listed points and over the zone, in our DFT code (6 atoms): 9 s on 16 vCPUs (Intel Xeon)."]}